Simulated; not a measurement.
{"series": "A film of wurtzite Al₀.₆₇Sc₀.₃₃N (0001), 8 cation planes thick, at the polar bulk's lattice, between Rh(111) electrodes, polarised upwards, with one N moved from the film's outermost layer into the electrode", "what_changes": "the defect's depth, from the bottom", "about": "These values are gathered from the members' own records, and the series may have further members that aren't given here. A pair of members is compared in the methods that have both. The methods disagree on it if two put it in opposite orders, each by more than any stated margin, and it's otherwise too close to tell if one is within that margin. Signs are counted likewise. A percentage is null where the mean size is within the margin. Agreement between methods doesn't show that they're right.", "quantities": [{"quantity": "the energy to make the defect, in eV", "methods_and_checks": ["Each is a shorted, periodic stack at 0 K, relaxed in r²SCAN+rVV10 in VASP from one domain, with interfaces that the learned potential PET-MAD proposed. The other methods are single points on that structure. The electrodes are strained onto the film, by amounts and in cells that can differ between members. An alloy is one ordered arrangement. A stack with an electrode of pure Fe, Co or Ni has collinear spin, and any other has no spin, even if it's magnetic. A defect can trade electrons with the electrodes, and a charged one is then a sheet of charge, which can cost more than a dilute one would. These energies have no measured values to be checked against. Faces of nearly the same energy can have very different barriers, and the search can miss a lower one. Between HfO₂, Hf₀.₅Zr₀.₅O₂ and ZrO₂ on one electrode, beyond the usual shift between those films, 30% of the barriers differed by over 0.25 eV (14% of their mean), and the worst by 2.5 eV, which can reverse the change on switching. So such a difference may come from the face that was found, and not from the film or electrode."], "members": [{"member": "at the bottom face", "note": "There is one in 83 Å², and the emptied site is -0.4 Å above the bottom cation plane and the atom is -3.5 Å above the bottom cation plane.", "r²SCAN+rVV10": 2.59, "PBEsol": 2.2, "LDA": 2.18, "RPBE": 2.47}, {"member": "at the top face", "note": "There is one in 83 Å², and the emptied site is 16.8 Å above the bottom cation plane and the atom is 21.1 Å above the bottom cation plane. It has doubts on a distorted electrode.", "r²SCAN+rVV10": 2.76, "PBEsol": 2.26, "LDA": 2.17, "RPBE": 2.65}], "agreement": {"margin": 0.05, "all methods": {"on_each_member's_sign": {"agree": 2, "disagree": 0}, "on_each_pair's_order": {"agree": 0, "disagree": 0, "too_close_to_tell": 1}}, "PBEsol against r²SCAN+rVV10": {"on_each_member's_sign": {"agree": 2, "disagree": 0}, "on_each_pair's_order": {"agree": 1, "disagree": 0}, "mean_difference": -0.445, "mean_absolute_difference_as_percent_of_the_mean_size": 16.6, "mean_absolute_difference_in_changes_between_members_as_percent_of_their_mean_size": 64.7}, "LDA against r²SCAN+rVV10": {"on_each_member's_sign": {"agree": 2, "disagree": 0}, "on_each_pair's_order": {"agree": 0, "disagree": 0, "too_close_to_tell": 1}, "mean_difference": -0.5, "mean_absolute_difference_as_percent_of_the_mean_size": 18.7, "mean_absolute_difference_in_changes_between_members_as_percent_of_their_mean_size": 105.9}, "RPBE against r²SCAN+rVV10": {"on_each_member's_sign": {"agree": 2, "disagree": 0}, "on_each_pair's_order": {"agree": 1, "disagree": 0}, "mean_difference": -0.115, "mean_absolute_difference_as_percent_of_the_mean_size": 4.3, "mean_absolute_difference_in_changes_between_members_as_percent_of_their_mean_size": 5.9}}}]}